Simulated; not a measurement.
{"formula": "BaGdO3", "space_group": "Imma", "property": "band gap", "method": {"name": "HSE06, without phonons or spin–orbit coupling", "program": "dft", "known_error": "In our tests HSE06 and r²SCAN disagreed on which magnets are half-metals, as on Co₂MnSi and Co₂FeSi, and we have no test of one spin's gap against measurement."}, "notes": ["HSE06 exaggerates a metal's splitting of the spins, and can make a half-metal of one that really has no such gap, or no moments.", "The calculation keeps the crystal's symmetry, so it could miss a gap that needs orbitals or charges to order, or atoms to pair.", "The remaining notes are on the crystal's structure and ground state.", "Without a U, r²SCAN can turn an insulating oxide or halide with moments into a metal.", "r²SCAN can choose the wrong magnetic order in a metal."], "structure": {"cell": {"a": 6.159, "b": 8.713, "c": 6.236}, "sites": [["Ba", "4e", 0, 0.25, 0.4918], ["Gd", "4a", 0, 0, 0], ["O", "4e", 0, 0.25, 0.9237], ["O", "8g", 0.25, 0.0431, 0.25]], "relaxed_in": "r²SCAN", "starting_structure": "a guess, made by putting other elements into another crystal's structure, and relaxing or resizing it with learned potentials"}, "values": {"band_gap_eV": 0.0, "gap_of_one_spin_eV": 6.65}, "ground_state": {"method": "r²SCAN", "program": "dft", "energy_above_hull_meV_per_atom": 121, "band_gap_eV": 0.0, "magnetic_order": "ferromagnetic"}, "notes_on_the_results": {"notes": ["It is a half-metal in HSE06: the minority spin has a gap of 6.65 eV, with the Fermi level about 0.8 eV above the gap's lower edge.", "In r²SCAN it is a half-metal too."]}, "run_times": {"this_property": ["HSE06 single point with band energies, 2 runs (10 atoms, 108 k-points, bands at 8 k-points, spin-polarised): 7.7 to 10 min each on 16 vCPUs (AMD EPYC).", "PBEsol+U single point, 2 runs (10 atoms, 16 k-points, spin-polarised): 6 to 7 s each on 4 vCPUs (AMD EPYC).", "PBEsol+U search for the lowest filling of the orbitals (10 atoms, 16 k-points, spin-polarised, light settings): 6 s on 4 vCPUs (AMD EPYC).", "Together these used 4.9 vCPU-hours."]}}